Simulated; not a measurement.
{"material": "I-42d CuAlS₂(110) on P-4m2 HgCdTe₂(112) [zincblende (110)]", "family": "junctions of semiconductors and insulators", "design": {"substrate": "HgCdTe2", "film": "CuAlS2", "fit": 1}, "method": "One abrupt interface between two stoichiometric slabs in vacuum, at 0 K, with the film strained to the substrate. Indices are on the axes of each space group's standard setting. Each crystal was relaxed beforehand in r²SCAN+rVV10 in VASP. The learned potential PET-MAD ranked its faces and endings, and with D3 chose the arrangement, and but for magnetic metals and some other magnets set the film's thinning and inner displacements and each slab's far face, which DFT holds as they are. r²SCAN+rVV10 in our DFT code (PAW, 480 eV, dipole correction) relaxed up to 6 Å on each side of the interface, and the same atoms of each slab alone, for up to three pairs of endings. The values are those of the pair with the highest work of separation less the cost of its two cuts, which is the potential's less what the bare slabs gain in DFT. Band edges are those of the unstrained bulk crystals in HSE06, plus any spin–orbit shift from r²SCAN in VASP, lined up by the atoms' potentials in each slab's middle, and followed to the interface along any field there.", "check_against_measurements": {"summary": "The valence offsets were compared with published measurements on 103 pairs, whatever face was measured, and the conduction offsets on 40, many of them derived from measured gaps. They were 0.91 and 0.93 eV off (root mean square). Half of the valence offsets were within 0.38 eV, but 19 missed by over 1 eV, and the worst by 3.9 eV. Sorted afterwards, those with a face that is said to be made neutral by a partly filled plane, or with a warning of a field, did no better than predicting no change, and those with a gap of over 6 eV were about 1.2 eV off. The work and the dipole are unchecked. About a fifth of the library was added after this comparison: most of its magnets, ordered alloys and semimetals, every crystal of over 24 atoms, and those with Pr, Nd or a noble gas.", "properties": {"valence offset": {"bar": "missed, with a mean error in a change of 0.92 eV, against a bar of 0.35 and 1.76 for predicting no change", "least_change_taken_as_resolved": "0.95 eV"}, "conduction offset": {"bar": "missed, with a mean error in a change of 0.70 eV, against a bar of 0.35 and 1.42 for predicting no change", "least_change_taken_as_resolved": "0.95 eV"}}}, "known_limit": "Our DFT code often warns that a k-mesh, which is shifted off Γ, lacks the crystal's symmetry. For 107 bulk crystals with that warning, the HSE06 gaps were within 0.1 eV of VASP's. Its effect on the slabs is untested.", "warnings": ["Spin–orbit coupling may close or invert HgCdTe₂'s gap, which these edges don't allow for, so they may be out by a few tenths of an eV.", "HgCdTe₂ is a small ordered cell, which stands for a crystal whose mixed atoms are usually disordered. Its gap and band edges may differ from a random one's by a few tenths of an eV.", "Nothing tests how far the two crystals would react in time, or whether this interface could be grown. Other faces, endings or oxygen contents can give very different values."], "caution": "Some of these results are doubtful; see the notes after them.", "substrate": {"formula": "HgCdTe2", "space_group": "P-4m2", "lattice_lengths_A": [4.609, 4.609, 6.555], "face": "(112)", "cells_in_the_ending": 1, "outer_planes_before_relaxing": "HgCdTe₂, HgCdTe₂ at 2.3 Å", "on_the_relaxed_bare_face": "each element's outermost atom lies at a depth of 0.0 Å for Te, 0.8 Å for Hg and 0.9 Å for Cd", "hse06_gap_eV": 0.43, "r2scan_rvv10_gap_without_spin_orbit_coupling_eV": 0.29, "spin_orbit_coupling_included": true, "bare_ionisation_energy_eV": 5.16, "bare_electron_affinity_eV": 4.73}, "film": {"formula": "CuAlS2", "space_group": "I-42d", "lattice_lengths_A": [5.277, 5.277, 10.446], "face": "(110)", "cells_in_the_ending": 1, "outer_planes_before_relaxing": "CuAlS₂, CuAlS₂ at 1.9 Å", "on_the_relaxed_bare_face": "each element's outermost atom lies at a depth of 0.0 Å for S, 0.8 Å for Cu and 0.9 Å for Al", "note": "The lattice lengths are the unstrained crystal's, and the bare levels the strained film's.", "hse06_gap_eV": 3.14, "r2scan_rvv10_gap_without_spin_orbit_coupling_eV": 2.24, "spin_orbit_coupling_included": true, "bare_ionisation_energy_eV": 6.46, "bare_electron_affinity_eV": 3.33}, "fit": "3 cells of CuAlS₂(110) on 2 of HgCdTe₂(112), with [1-11] along [1-10], in 120.5 Å² and 200 atoms; the film is strained by +2.0% and +1.0% in the plane and −1.3% along its normal", "values": {"valence_offset_eV": -0.67, "conduction_offset_eV": 2.03, "work_of_separation_J_per_m2": 0.27, "shortest_distance_across_A": 2.48, "interface_dipole_eV": 0.63, "alignment": "straddling (type I), with the lower conduction edge in HgCdTe₂ and the higher valence edge in HgCdTe₂"}, "standard_errors": {}, "definitions": {"valence_offset_eV": "The film's valence edge less the substrate's.", "conduction_offset_eV": "The film's conduction edge less the substrate's.", "work_of_separation_J_per_m2": "The energy to part the interface into two relaxed slabs, with the film still strained.", "shortest_distance_across_A": "The shortest distance between an atom of the substrate and one of the film.", "interface_dipole_eV": "How far joining raises the film's levels against the substrate's, from where a common vacuum level puts them."}, "search": ["the learned potential PET-MAD, with D3's dispersion, relaxed 32 placings, and has a work of separation of 0.30 J/m² for this one", "HgCdTe₂ ends, before relaxing and in one cell of its face, in HgCdTe₂, HgCdTe₂ at 2.3 Å", "CuAlS₂ ends, before relaxing and in one cell of its face, in CuAlS₂, CuAlS₂ at 1.9 Å", "HgCdTe₂'s indices are on its ordered cell's axes, and its (112) is the (110) face of its parent zincblende"], "other_endings": [], "bonding": "shortest distance across 2.48 Å (Al–Hg, the film's atom first); contacts within 1.17 times their covalent radii and 0.7 Å of both atoms' shortest: Al–Hg 0.8 per nm² at 2.48 Å, Cu–Te 1.7 per nm² at 2.58–2.60 Å, S–Cd 1.7 per nm² at 2.59–2.73 Å, Al–Te 1.7 per nm² at 2.63–2.74 Å, S–Hg 0.8 per nm² at 2.71 Å, Cu–Hg 0.8 per nm² at 2.95 Å", "structure": {"cell_A": [[6.518, 0.0, 0.0], [0.0, 18.488, 0.0], [0.0, 0.0, 53.76]], "symbols": "Te Hg Cd Te Te Hg Cd Te Te Hg Cd Te Te Hg Cd Te Te Hg Cd Te Te Hg Cd Te Te Hg Cd Te Te Hg Cd Te Te Hg Cd Te Te Hg Cd Te Te Hg Cd Te Te Hg Cd Te Te Hg Cd Te Te Hg Cd Te Te Hg Cd Te Te Hg Cd Te Te Hg Cd Te Te Hg Cd Te Te Hg Cd Te Te Hg Cd Te S Cu Al S S Cu Al S S Cu Al S S Cu Al S S Cu Al S S Cu Al S S Cu Al S S Cu Al S S Cu Al S S Cu Al S S Cu Al S S Cu Al S S Cu Al S S Cu Al S S Cu Al S S Cu Al S S Cu Al S S Cu Al S S Cu Al S S Cu Al S S Cu Al S S Cu Al S S Cu Al S S Cu Al S S Cu Al S S Cu Al S S Cu Al S S Cu Al S S Cu Al S S Cu Al S", "substrate_atoms": 80, "positions_from_the_learned_potential_A": [[4.77, 6.88, 6.82], [6.07, 9.22, 7.64], [6.08, 4.57, 7.67], [4.72, 2.28, 6.87], [1.7, 4.58, 9.42], [3.41, 6.88, 9.26], [3.31, 2.25, 9.31], [1.68, 9.18, 9.42], [4.89, 2.23, 11.68], [0.0, 4.54, 11.69], [0.0, 9.17, 11.69], [4.89, 6.86, 11.69], [1.63, 9.17, 14.0], [3.26, 2.25, 14.0], [3.26, 6.87, 14.0], [1.63, 4.56, 14.01], [4.89, 6.88, 16.31], [0.0, 9.19, 16.31], [0.0, 4.57, 16.31], [4.89, 2.26, 16.32], [1.63, 4.58, 18.62], [3.26, 6.89, 18.62], [3.26, 2.27, 18.62], [1.63, 9.21, 18.63], [4.89, 2.28, 20.93], [0.0, 4.6, 20.93], [0.0, 9.22, 20.93], [4.89, 6.91, 20.94], [1.63, 9.23, 23.24], [3.26, 2.3, 23.24], [3.26, 6.92, 23.24], [1.63, 4.61, 23.25], [5.2, 6.78, 25.26], [6.18, 18.44, 25.21], [0.26, 4.44, 25.73], [4.86, 2.35, 25.57], [2.25, 4.83, 27.63], [4.49, 7.02, 27.95], [3.21, 2.27, 27.87], [1.0, 0.5, 27.8], [4.77, 16.13, 6.82], [6.07, 18.47, 7.64], [6.08, 13.81, 7.67], [4.72, 11.52, 6.87], [1.7, 13.82, 9.42], [3.41, 16.13, 9.26], [3.31, 11.49, 9.31], [1.68, 18.42, 9.42], [4.89, 11.47, 11.68], [0.0, 13.79, 11.69], [0.0, 18.41, 11.69], [4.89, 16.1, 11.69], [1.63, 18.42, 14.0], [3.26, 11.49, 14.0], [3.26, 16.11, 14.0], [1.63, 13.81, 14.01], [4.89, 16.12, 16.31], [0.0, 18.44, 16.31], [0.0, 13.81, 16.31], [4.89, 11.51, 16.32], [1.63, 13.82, 18.62], [3.26, 16.14, 18.62], [3.26, 11.52, 18.62], [1.63, 18.45, 18.63], [4.89, 11.52, 20.93], [0.0, 13.84, 20.93], [0.0, 18.46, 20.93], [4.89, 16.16, 20.94], [1.63, 18.47, 23.24], [3.26, 11.54, 23.24], [3.26, 16.16, 23.24], [1.63, 13.86, 23.25], [4.75, 16.13, 25.73], [0.11, 9.2, 25.55], [0.0, 13.76, 25.69], [4.88, 11.46, 25.55], [2.19, 13.68, 27.54], [2.57, 16.61, 27.58], [3.26, 10.92, 27.78], [0.88, 9.58, 28.14], [0.68, 10.02, 46.94], [4.64, 4.83, 46.07], [0.35, 8.11, 46.0], [5.01, 7.02, 46.58], [1.77, 6.84, 44.82], [1.91, 4.38, 44.95], [3.86, 7.71, 44.79], [3.96, 9.99, 44.73], [4.98, 6.94, 42.94], [0.63, 7.73, 43.03], [5.01, 4.66, 42.95], [0.7, 10.05, 42.91], [3.93, 10.05, 41.13], [3.89, 7.73, 41.09], [1.73, 4.66, 41.1], [1.72, 6.94, 41.08], [0.64, 10.02, 39.28], [4.98, 4.66, 39.27], [0.64, 7.75, 39.25], [5.02, 6.97, 39.23], [1.76, 6.97, 37.44], [1.72, 4.65, 37.41], [3.9, 7.75, 37.42], [3.89, 10.02, 37.4], [4.98, 6.94, 35.6], [0.63, 7.74, 35.58], [4.99, 4.66, 35.57], [0.68, 10.05, 35.55], [3.93, 10.06, 33.77], [3.89, 7.74, 33.73], [1.74, 4.65, 33.69], [1.74, 6.92, 33.79], [0.67, 10.04, 31.97], [5.09, 4.56, 31.7], [0.61, 7.76, 32.0], [5.02, 6.92, 31.92], [1.71, 7.02, 30.25], [1.4, 4.76, 30.1], [3.83, 7.85, 30.2], [4.0, 10.08, 30.12], [5.03, 16.18, 46.94], [2.47, 10.99, 46.07], [4.69, 14.27, 46.0], [2.83, 13.18, 46.58], [6.11, 13.01, 44.82], [6.25, 10.55, 44.95], [1.69, 13.87, 44.79], [1.79, 16.15, 44.73], [2.81, 13.1, 42.94], [4.97, 13.9, 43.03], [2.84, 10.82, 42.95], [5.04, 16.21, 42.91], [1.76, 16.21, 41.13], [1.72, 13.9, 41.09], [6.07, 10.83, 41.1], [6.07, 13.11, 41.08], [4.98, 16.19, 39.28], [2.81, 10.82, 39.27], [4.99, 13.91, 39.25], [2.85, 13.13, 39.23], [6.11, 13.13, 37.44], [6.06, 10.82, 37.41], [1.73, 13.91, 37.42], [1.72, 16.19, 37.4], [2.81, 13.11, 35.6], [4.98, 13.9, 35.58], [2.81, 10.83, 35.57], [5.02, 16.21, 35.55], [1.78, 16.19, 33.8], [1.7, 13.87, 33.7], [6.06, 10.84, 33.74], [6.03, 13.11, 33.71], [5.04, 16.16, 31.96], [2.82, 10.85, 31.88], [4.91, 13.86, 31.85], [2.75, 13.14, 31.79], [5.94, 13.14, 30.02], [6.14, 10.83, 30.05], [1.5, 14.01, 30.04], [1.62, 16.22, 30.15], [2.85, 3.85, 46.94], [0.29, 17.15, 46.07], [2.52, 1.94, 46.0], [0.66, 0.86, 46.58], [3.94, 0.68, 44.82], [4.08, 16.71, 44.95], [6.03, 1.55, 44.79], [6.13, 3.83, 44.73], [0.63, 0.77, 42.94], [2.8, 1.57, 43.03], [0.67, 16.99, 42.95], [2.87, 3.88, 42.91], [6.11, 3.89, 41.13], [6.06, 1.57, 41.09], [3.9, 16.99, 41.1], [3.89, 0.78, 41.08], [2.81, 3.86, 39.28], [0.63, 16.98, 39.27], [2.81, 1.58, 39.25], [0.68, 0.81, 39.23], [3.93, 0.81, 37.44], [3.89, 16.98, 37.41], [6.07, 1.58, 37.42], [6.07, 3.86, 37.4], [0.64, 0.78, 35.6], [2.81, 1.57, 35.58], [0.64, 16.99, 35.57], [2.85, 3.89, 35.55], [6.1, 3.92, 33.73], [6.1, 1.61, 33.71], [3.91, 16.99, 33.73], [3.93, 0.79, 33.71], [2.82, 3.89, 31.82], [0.66, 17.04, 32.0], [2.89, 1.61, 31.86], [0.76, 0.84, 31.88], [4.05, 0.79, 30.04], [3.59, 17.12, 30.56], [6.23, 1.57, 30.0], [5.94, 3.74, 29.78]], "relaxed_positions_A": [[4.77, 6.88, 6.82], [6.07, 9.22, 7.64], [6.08, 4.57, 7.67], [4.72, 2.28, 6.87], [1.7, 4.58, 9.42], [3.41, 6.88, 9.26], [3.31, 2.25, 9.31], [1.68, 9.18, 9.42], [4.89, 2.23, 11.68], [0.0, 4.54, 11.69], [0.0, 9.17, 11.69], [4.89, 6.86, 11.69], [1.63, 9.17, 14.0], [3.26, 2.25, 14.0], [3.26, 6.87, 14.0], [1.63, 4.56, 14.01], [4.89, 6.88, 16.31], [0.0, 9.19, 16.31], [0.0, 4.57, 16.31], [4.89, 2.26, 16.32], [1.63, 4.58, 18.62], [3.26, 6.89, 18.62], [3.26, 2.27, 18.62], [1.63, 9.21, 18.63], [4.89, 2.28, 20.93], [0.0, 4.6, 20.93], [0.0, 9.22, 20.93], [4.89, 6.91, 20.94], [1.63, 9.23, 23.24], [3.26, 2.3, 23.24], [3.26, 6.92, 23.24], [1.63, 4.61, 23.25], [5.19, 6.71, 25.26], [6.17, 18.41, 25.19], [0.26, 4.38, 25.74], [4.83, 2.33, 25.57], [2.23, 4.81, 27.64], [4.56, 7.03, 27.94], [3.16, 2.23, 27.86], [0.96, 0.48, 27.81], [4.77, 16.13, 6.82], [6.07, 18.47, 7.64], [6.08, 13.81, 7.67], [4.72, 11.52, 6.87], [1.7, 13.82, 9.42], [3.41, 16.13, 9.26], [3.31, 11.49, 9.31], [1.68, 18.42, 9.42], [4.89, 11.47, 11.68], [0.0, 13.79, 11.69], [0.0, 18.41, 11.69], [4.89, 16.1, 11.69], [1.63, 18.42, 14.0], [3.26, 11.49, 14.0], [3.26, 16.11, 14.0], [1.63, 13.81, 14.01], [4.89, 16.12, 16.31], [0.0, 18.44, 16.31], [0.0, 13.81, 16.31], [4.89, 11.51, 16.32], [1.63, 13.82, 18.62], [3.26, 16.14, 18.62], [3.26, 11.52, 18.62], [1.63, 18.45, 18.63], [4.89, 11.52, 20.93], [0.0, 13.84, 20.93], [0.0, 18.46, 20.93], [4.89, 16.16, 20.94], [1.63, 18.47, 23.24], [3.26, 11.54, 23.24], [3.26, 16.16, 23.24], [1.63, 13.86, 23.25], [4.76, 16.1, 25.73], [0.07, 9.13, 25.53], [0.05, 13.71, 25.73], [4.89, 11.42, 25.54], [2.24, 13.65, 27.54], [2.71, 16.67, 27.67], [3.22, 10.93, 27.76], [0.83, 9.57, 28.14], [0.69, 10.05, 46.94], [4.65, 4.86, 46.08], [0.36, 8.13, 46.01], [5.02, 7.05, 46.58], [1.78, 6.87, 44.82], [1.92, 4.41, 44.96], [3.87, 7.74, 44.79], [3.97, 10.02, 44.74], [4.99, 6.97, 42.94], [0.64, 7.76, 43.03], [5.03, 4.69, 42.95], [0.71, 10.07, 42.91], [3.95, 10.08, 41.13], [3.9, 7.76, 41.09], [1.74, 4.69, 41.11], [1.73, 6.97, 41.08], [0.65, 10.05, 39.28], [4.99, 4.68, 39.27], [0.65, 7.77, 39.26], [5.03, 7.0, 39.23], [1.77, 7.0, 37.45], [1.73, 4.68, 37.41], [3.91, 7.77, 37.42], [3.91, 10.05, 37.4], [4.99, 6.97, 35.6], [0.65, 7.77, 35.59], [5.0, 4.69, 35.57], [0.69, 10.08, 35.55], [3.94, 10.08, 33.77], [3.9, 7.76, 33.74], [1.76, 4.67, 33.71], [1.75, 6.95, 33.77], [0.66, 10.06, 31.96], [5.09, 4.6, 31.69], [0.62, 7.78, 31.99], [5.03, 6.95, 31.91], [1.73, 7.06, 30.21], [1.39, 4.78, 30.1], [3.87, 7.86, 30.17], [3.98, 10.1, 30.1], [5.04, 16.21, 46.94], [2.48, 11.02, 46.08], [4.71, 14.3, 46.01], [2.85, 13.21, 46.58], [6.12, 13.04, 44.82], [6.27, 10.57, 44.96], [1.7, 13.9, 44.79], [1.8, 16.18, 44.74], [2.82, 13.13, 42.94], [4.99, 13.92, 43.03], [2.85, 10.85, 42.95], [5.06, 16.24, 42.91], [1.77, 16.24, 41.13], [1.73, 13.93, 41.09], [6.08, 10.86, 41.11], [6.08, 13.13, 41.08], [4.99, 16.22, 39.28], [2.82, 10.85, 39.27], [5.0, 13.94, 39.26], [2.86, 13.16, 39.23], [6.12, 13.16, 37.45], [6.08, 10.84, 37.41], [1.74, 13.94, 37.42], [1.73, 16.22, 37.4], [2.82, 13.13, 35.6], [4.99, 13.93, 35.59], [2.83, 10.86, 35.57], [5.03, 16.24, 35.55], [1.79, 16.23, 33.79], [1.71, 13.9, 33.7], [6.07, 10.88, 33.75], [6.03, 13.14, 33.7], [5.03, 16.19, 31.92], [2.83, 10.84, 31.89], [4.92, 13.88, 31.84], [2.77, 13.15, 31.8], [5.95, 13.15, 30.0], [6.13, 10.83, 30.05], [1.52, 13.98, 30.05], [1.6, 16.2, 30.1], [2.87, 3.88, 46.94], [0.31, 17.18, 46.08], [2.53, 1.97, 46.01], [0.67, 0.88, 46.58], [3.95, 0.71, 44.82], [4.09, 16.74, 44.96], [6.04, 1.58, 44.79], [6.15, 3.86, 44.74], [0.65, 0.8, 42.94], [2.81, 1.6, 43.03], [0.68, 17.01, 42.95], [2.88, 3.91, 42.91], [6.12, 3.92, 41.13], [6.08, 1.6, 41.09], [3.91, 17.02, 41.11], [3.91, 0.81, 41.08], [2.82, 3.89, 39.28], [0.65, 17.01, 39.27], [2.83, 1.61, 39.26], [0.69, 0.84, 39.23], [3.95, 0.83, 37.45], [3.9, 17.01, 37.41], [6.08, 1.61, 37.42], [6.08, 3.89, 37.4], [0.65, 0.81, 35.6], [2.82, 1.6, 35.59], [0.65, 17.02, 35.57], [2.86, 3.92, 35.55], [6.11, 3.94, 33.72], [6.1, 1.64, 33.72], [3.92, 17.01, 33.73], [3.94, 0.81, 33.7], [2.82, 3.91, 31.82], [0.68, 17.07, 31.95], [2.91, 1.63, 31.85], [0.76, 0.87, 31.88], [4.06, 0.82, 30.02], [3.57, 17.12, 30.46], [6.24, 1.58, 30.0], [5.95, 3.76, 29.77]], "largest_force_eV_per_A": 0.039}, "notes_on_the_results": {"warnings": ["The joined cell has next to no gap in r²SCAN, so the offsets depend on how the states there are filled.", "The joined cell has rearranged, moving an atom of Hg in HgCdTe₂ by 1.3 Å, and another search could end elsewhere."]}, "run_times": ["structure search with the learned potential PET-MAD and D3 (200 atoms): 599 s on 16 vCPUs (AMD EPYC).", "r²SCAN+rVV10 potentials and edges of a bulk crystal in our DFT code, 2 runs (4 to 8 atoms): 4 to 6 s each on 16 vCPUs (AMD EPYC).", "HSE06 band edges of a bulk crystal in our DFT code, 2 runs (4 to 8 atoms): 8 to 15 s each on 16 vCPUs (AMD EPYC).", "r²SCAN+rVV10 relaxation of a slab in our DFT code, 3 runs (80 to 200 atoms): 183 to 1,414 s each on 16 vCPUs (AMD EPYC).", "r²SCAN+rVV10 single point of a slab in our DFT code, 3 runs (80 to 200 atoms): 66 to 1,307 s each on 16 vCPUs (AMD EPYC, Intel Xeon)."]}